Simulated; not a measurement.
{"formula": "Ti10AuSn6", "space_group": "P-31m", "property": "magnetic ground state among collinear orders", "method": {"name": "r²SCAN", "program": "dft", "known_error": "On metals with no moment on V to Ni or in an f shell in our tests, it told rightly whether a magnet has a net moment or is an antiferromagnet in 4 of 7, gave moments to 7 of 18 that have no magnetic order, and made weak magnets' moments several times too large. Its competing phases and elements may have used any of our builds. Put on one zero, their energies agreed within 0.13 meV per atom in nine of ten, but about one magnetic run in fifty ended in another state."}, "notes": ["The moments are spins alone, and a site's is that within a sphere whose radius is about 0.4 of its atom's shortest bond.", "A label such as Ti1 counts that element's sites, in the structure's order.", "The values with spin–orbit coupling rest on a further run, with no atom moved and the spins started along c. All the others leave it out.", "r²SCAN can give a metal moments that are too large, or that the real one lacks, and can choose the wrong order."], "caution": "Some of these results are doubtful; see the notes after them.", "values": {"magnetic_order": "ferromagnetic", "kind_of_order_is_decided_in_this_method": true, "net_moment_μB_per_formula_unit": 5.2, "magnetisation_T": 0.19, "site_moments_μB": {"Ti1": 0.58, "Ti2": 0.52, "Ti3": 0.33, "Sn": -0.03}, "spin_polarisation_at_fermi_level_percent": -9, "with_spin_orbit": {"sizes_of_spin_moments_μB": {"Ti": {"from": 0.31, "to": 0.57}}, "net_spin_moment_μB_per_formula_unit": 5.1}, "without_it_on_the_same_k_points": {"sizes_of_spin_moments_μB": {"Ti": {"from": 0.32, "to": 0.58}}, "net_spin_moment_μB_per_formula_unit": 5.13}, "list_of_orders": [{"order": "parallel spins", "energy_meV_per_magnetic_atom": 0}, {"order": "spins opposed in 1/3 of the Ti2–Ti3 pairs at 3.28 Å, 2/3 of the Ti3–Ti3 pairs at 3.33 Å, 1/3 of the Ti1–Ti3 pairs at 3.40 Å, 2/3 of the Ti3–Ti3 pairs at 3.77 Å and none of the Ti1–Ti1 pairs at 4.71 Å", "energy_meV_per_magnetic_atom": 7.0}, {"order": "spins opposed in all of the Ti3–Ti3 pairs at 3.33 Å, none of the Ti1–Ti3 pairs at 3.40 Å, none of the Ti3–Ti3 pairs at 3.77 Å and none of the Ti1–Ti1 pairs at 4.71 Å (0.3 μB on only 4/5 of the Ti)", "energy_meV_per_magnetic_atom": 9.5}]}, "structure": {"cell": {"a": 8.156, "c": 5.602}, "sites": [["Ti", "2c", "1/3", "2/3", 0], ["Ti", "2d", "1/3", "2/3", 0.5], ["Ti", "6k", 0.2666, 0, 0.2749], ["Au", "1a", 0, 0, 0], ["Sn", "6k", 0.3851, 0, 0.7593]], "relaxed_in": "r²SCAN", "starting_structure": "a guess, made by putting other elements into another crystal's structure, and relaxing or resizing it with learned potentials"}, "ground_state": {"method": "r²SCAN", "program": "dft", "energy_above_hull_meV_per_atom": 8}, "notes_on_the_results": {"notes": ["By their coarse meshes of k-points, the list's energies can be several meV off.", "The polarisation is averaged over about 0.1 eV, and is negative since it favours the minority spin.", "This is the lowest state found from 13 collinear starts. The list's distances and energies, per Ti, are from rougher runs with fewer k-points, on the structure relaxed from parallel spins. With the two compared states relaxed and with the full k-points, the best other state lies 6.8 meV per Ti higher. The list leaves out further states, from +11.5 up."]}}